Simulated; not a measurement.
{"property": "segregation of a dopant, solute or vacancy to a planar fault", "host": "TaSi2", "host_structure": "C40", "fault": "stacking fault on (0 0 0 1), with a shift of 1/6[2 -1 -1 0]", "guest": "a vacancy of Si", "series": ["Guests on sites of Si at the stacking fault on (0 0 0 1), with a shift of 1/6[2 -1 -1 0] in C40 TaSi2"], "definition": "A segregation energy is that of the cell with the guest at a site, less that with it at the reference, 12.1 Å from the fault's middle. A negative one means that the fault binds the guest.", "method": "r²SCAN, with plane waves and PAW, in a fixed periodic cell of 144 sites, in which the faults lie 26 Å apart and the guest 9.6 Å from its images. The learned potential PET-MAD, which knows no charge, relaxed 15 starts, with the guest or its neighbours pushed off each site. r²SCAN relaxed every atom, from each ideal site, keeping each start's symmetry. The plane waves faded out smoothly about a cutoff of 330 eV, with Gaussian smearing of 0.2 eV, and energies are taken to zero width. It was relaxed on 3×3×1 k-points, and its energy is on 8×8×2. The DFT code's search for lower electronic states ran on each final structure, on the coarser mesh, and included magnetic ones. PBEsol and RPBE repeated the main sites as single points on r²SCAN's structures, at 300 and 300 eV. The structures were scaled by 0.998 for PBEsol and 1.011 for RPBE, which brings the pure host to that functional's own volume. There is no spin–orbit coupling, and no vibration or temperature. Neighbours are listed out to 3.11 Å, or to 1.22 times the nearest one's distance if that is more.", "known_errors": "These segregation energies haven't been checked against measurements. Wider or longer cells, or denser k-meshes, moved the energies of ten substitutional solutes in nonmagnetic elemental metals by 0.005 eV (5%) on average, and at most by 0.02. Larger cells weren't tried in compounds. A search with three times the starts and no symmetry changed one of 13 cases drawn at random, none of them an interstitial, by over 0.01 eV. That was Ni in TiN, by 0.06, which can leave its site in several directions. A metal's expansion is an estimate, corrected by the finer mesh's stress and a guessed stiffness, and can differ by 0.05 Å from its relaxed structure's.", "segregation_energy_on_the_site_nearest_the_fault's_middle_eV": {"r2SCAN": 0.086, "PBEsol": 0.096, "RPBE": 0.099}, "agreement": "The methods agree on the sign. They span 0.013, or 14% of their mean size.", "sites": [{"height_ang": -1.11, "segregation_energy_eV": {"r2SCAN": 0.086, "PBEsol": 0.096, "RPBE": 0.099}, "r2SCAN": {"without_the_guest": {"neighbours_ang": "2 Si at 2.553, 1 Si at 2.600, 1 Ta at 2.623, 1 Ta at 2.635, 1 Ta at 2.698, 1 Ta at 2.718, 1 Si at 2.848, 1 Ta at 2.861, 1 Si at 2.885", "bader_charge_e": -0.46}, "neighbours_ang": "1 Si at 2.411, 1 Si at 2.493, 1 Si at 2.542, 1 Ta at 2.644, 1 Ta at 2.704, 1 Si at 2.724, 1 Ta at 2.739, 1 Si at 2.759, 1 Ta at 2.775, 1 Ta at 2.927", "segregation_on_the_coarser_mesh_eV": 0.088}}, {"height_ang": 1.13, "segregation_energy_eV": {"r2SCAN": 0.297, "PBEsol": 0.294, "RPBE": 0.31}, "r2SCAN": {"without_the_guest": {"neighbours_ang": "2 Si at 2.601, 1 Ta at 2.662, 1 Ta at 2.677, 1 Si at 2.707, 2 Ta at 2.745, 2 Si at 2.784, 1 Ta at 2.783", "bader_charge_e": -0.48}, "neighbours_ang": "2 Si at 2.485, 1 Ta at 2.632, 1 Si at 2.646, 1 Ta at 2.657, 2 Si at 2.766, 1 Ta at 2.785, 1 Ta at 2.854, 1 Ta at 2.867", "segregation_on_the_coarser_mesh_eV": 0.3}}, {"height_ang": -3.31, "segregation_energy_eV": {"r2SCAN": 0.13}, "r2SCAN": {"without_the_guest": {"neighbours_ang": "1 Si at 2.538, 1 Si at 2.553, 1 Si at 2.574, 1 Ta at 2.582, 1 Ta at 2.606, 2 Ta at 2.713, 1 Ta at 2.849, 1 Si at 2.850, 1 Si at 2.858", "bader_charge_e": -0.48}, "neighbours_ang": "1 Si at 2.432, 1 Si at 2.467, 1 Si at 2.477, 1 Ta at 2.607, 1 Ta at 2.640, 1 Si at 2.708, 1 Si at 2.732, 1 Ta at 2.750, 1 Ta at 2.755, 1 Ta at 2.921, 1 Si at 3.074", "segregation_on_the_coarser_mesh_eV": 0.139}}, {"height_ang": -12.06, "segregation_energy_eV": {"r2SCAN": -0.004}, "r2SCAN": {"without_the_guest": {"neighbours_ang": "2 Si at 2.549, 2 Ta at 2.604, 1 Si at 2.622, 2 Ta at 2.724, 1 Ta at 2.825, 2 Si at 2.828", "bader_charge_e": -0.47}, "neighbours_ang": "2 Si at 2.449, 1 Si at 2.522, 2 Ta at 2.649, 2 Si at 2.689, 2 Ta at 2.758, 1 Ta at 2.902, 2 Si at 3.095", "segregation_on_the_coarser_mesh_eV": 0.007}}, {"height_ang": 12.11, "role": "the reference", "stands_at_eV": 0.0, "r2SCAN": {"without_the_guest": {"neighbours_ang": "2 Si at 2.550, 2 Ta at 2.604, 1 Si at 2.623, 2 Ta at 2.724, 1 Ta at 2.825, 2 Si at 2.827", "bader_charge_e": -0.47}, "neighbours_ang": "2 Si at 2.449, 1 Si at 2.522, 2 Ta at 2.647, 2 Si at 2.688, 2 Ta at 2.758, 1 Ta at 2.904, 2 Si at 3.096"}}], "relaxation_volume_at_the_reference_from_the_cell's_pressure_r2SCAN_ang3": -1.2, "clean_fault_r2SCAN": {"energy_mJ_per_m2": 368, "expansion_along_the_normal_ang": 0.12, "volume_for_each_site_ang3": 14.46}, "perfect_crystal_r2SCAN": {"space_group": "P6_222 (180)", "unstrained_cell_to_which_the_indices_refer": {"a_ang": 4.776, "b_ang": 4.776, "c_ang": 6.558, "alpha": 90.0, "beta": 90.0, "gamma": 120.0}, "bulk_modulus_at_fixed_shape_and_sites_GPa": 196}, "structures_r2SCAN": {"about": "The atoms are those nearest the guest, in Å from it, with z along the fault's normal.", "cell_ang": [[9.552, 0.0, 0.0], [-4.776, 8.273, 0.0], [-1.194, 2.068, 26.35]], "at_a_height_of_-1.11_ang": ["Si 0.016 -2.411 -0.007", "Si -1.145 -0.516 -2.154", "Si 1.167 -0.540 2.192", "Ta 1.218 0.784 -2.212", "Ta -1.206 0.797 2.286", "Si -2.268 1.509 -0.003", "Ta -2.419 -1.283 -0.055", "Si 2.309 1.510 0.015", "Ta 2.458 -1.289 -0.044", "Ta 0.011 2.926 -0.051", "Si -1.162 -1.933 2.171", "Si 1.196 -2.005 -2.165", "Si -1.157 2.052 -2.173", "Si 1.164 2.117 2.194", "Ta -1.177 -3.349 -2.189", "Ta 1.193 -3.338 2.204", "Si 3.607 -0.500 -2.206", "Si -3.583 -0.550 2.234", "Ta -3.567 0.796 -2.188", "Ta 3.595 0.802 2.212", "Si -1.198 3.578 2.228", "Si 1.213 3.640 -2.201", "Si -0.001 0.027 4.453", "Ta 0.014 -1.285 -4.383", "Si -0.041 1.442 -4.380", "Si -3.560 -2.050 -2.214", "Si 3.602 -1.992 2.236", "Si -3.550 2.145 2.214"], "at_the_reference": ["Si 0.012 1.249 2.105", "Si -1.076 -0.635 -2.108", "Si -2.184 1.262 -0.002", "Ta 1.258 0.677 -2.229", "Ta 0.042 -1.428 2.230", "Si 0.108 -2.685 -0.014", "Si 2.381 1.250 0.012", "Ta 0.073 2.756 -0.001", "Ta -2.351 -1.441 0.001", "Ta 2.515 -1.452 0.000", "Si -2.231 0.000 2.144", "Si -1.116 1.932 -2.147", "Si 2.438 -0.019 2.162", "Si 1.237 -2.101 -2.165", "Ta -3.522 0.669 -2.187", "Ta -2.340 2.717 2.187", "Ta -1.130 -3.478 -2.188", "Ta 2.446 2.718 2.189", "Si 2.386 -2.836 2.188", "Si 3.649 -0.649 -2.190", "Si -2.392 -2.835 2.188", "Si 1.259 3.489 -2.191", "Si -1.136 -0.647 4.375", "Si -0.004 1.304 -4.381", "Ta 1.255 0.659 4.384", "Ta 0.056 -1.417 -4.386", "Si 3.630 1.955 -2.169", "Si 0.112 4.116 2.195", "Si -3.508 -2.156 -2.198"]}, "run_times": ["r²SCAN relaxation of the perfect crystal, in the DFT code (9 atoms): 55 s on 8 vCPUs (AMD EPYC).", "a search of a boundary's structures on the learned potential PET-MAD (36 atoms): 29 s on 16 vCPUs (AMD EPYC).", "r²SCAN relaxation of a fault, with single points of it and of the perfect crystal, in the DFT code (36 atoms): 494 s on 16 vCPUs (AMD EPYC).", "a search of a guest's sites and forms on the learned potential PET-MAD (144 atoms): 66 s on 16 vCPUs (AMD EPYC).", "r²SCAN runs of the wide cell without a guest, in the DFT code, 2 runs (144 atoms): 361 to 1,024 s each on 16 vCPUs (Intel Xeon, Intel Xeon 6975P-C).", "r²SCAN relaxation and single point of a guest at one site, in the DFT code, 5 runs (143 atoms): 778 to 2,349 s each on 16 vCPUs (AMD EPYC, AMD EPYC 9755, AMD EPYC 9R45, Intel Xeon 6975P-C).", "PBEsol search for the perfect crystal's volume, in the DFT code (9 atoms): 19 s on 8 vCPUs (AMD EPYC).", "PBEsol single points on r²SCAN's structures, in the DFT code, 3 runs (143 atoms): 674 to 1,130 s each on 16 vCPUs (AMD EPYC 9755, Intel Xeon 6975P-C).", "RPBE search for the perfect crystal's volume, in the DFT code (9 atoms): 19 s on 8 vCPUs (AMD EPYC).", "RPBE single points on r²SCAN's structures, in the DFT code, 3 runs (143 atoms): 791 to 1,118 s each on 16 vCPUs (AMD EPYC 9755, Intel Xeon 6975P-C)."]}